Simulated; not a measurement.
{"formula": "MgAu5Al", "space_group": "P4/mmm", "property": "core-level binding energy in X-ray photoemission", "of": {"line": "Al 2p3/2"}, "method": {"name": "HSE06 without the valence electrons' spin–orbit coupling, with a core electron lifted to the Fermi level on one atom in a supercell of 28 atoms, and the valence electrons relaxed (ΔSCF)", "program": "dft", "known_error": "In our tests without moments, this calculation in HSE06 missed 25 measured lines of B to Ti by 0.45 eV on average, mostly on the low side."}, "notes": ["The energies are the calculation's own, with no measured line to set their scale. In the supercell, the DFT code's search for a lower state of the electrons was off. Satellites, vibrations and surfaces are left out."], "values": {"binding_energy_from_the_fermi_level_eV": 73.12, "counted_from": "the Fermi level"}, "structure": {"cell": {"a": 4.235, "c": 6.945}, "sites": [["Mg", "1a", 0, 0, 0], ["Au", "1c", 0.5, 0.5, 0], ["Au", "4i", 0, 0.5, 0.2847], ["Al", "1d", 0.5, 0.5, 0.5]], "relaxed_in": "r²SCAN", "starting_structure": "a guess, made by putting other elements into another crystal's structure, and relaxing or resizing it with learned potentials"}, "ground_state": {"method": "r²SCAN", "program": "dft", "energy_above_hull_meV_per_atom": 5, "magnetic_order": "none"}, "notes_on_the_results": {"notes": ["The same calculation in plain r²SCAN gives 74.62 eV. Part of that difference is the core's own, and alike in all of the element's crystals."]}, "run_times": {"this_property": ["HSE06 single point (7 atoms, 300 k-points): 23 s on 16 vCPUs (AMD EPYC).", "HSE06 ΔSCF core-level binding energy from a ground state and a spin-polarised core-hole run (28 atoms, 75 k-points): 10 min on 32 vCPUs (AMD EPYC).", "r²SCAN single point (7 atoms, 300 k-points): 7 s on 4 vCPUs (AMD EPYC).", "r²SCAN ΔSCF core-level binding energy from a ground state and a spin-polarised core-hole run (28 atoms, 75 k-points): 43 s on 16 vCPUs (AMD EPYC).", "Together these used 5.8 vCPU-hours."]}}